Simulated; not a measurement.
{"subject": "Diffusion of the Si vacancy along the coincidence interface of tetragonal MoSi2(110) with bcc Ta(110)", "series": ["Vacancies, alone or with a guest, diffusing along the coincidence interface of tetragonal MoSi2(110) with bcc Ta(110), in which the moving element changes", "Diffusion of the Si vacancy along interfaces of MoSi2 (C11b), in which the liner or cap changes"], "method": "Plane-wave PAW r²SCAN, at a cutoff of 450 eV, with no spin–orbit coupling, zero-point energy, tunnelling or entropy. The periodic cell has 164 sites and one defect, 9.1 Å from its images. Its size is fixed, as are the atoms at its second interface, 13.6 Å away through the MoSi2 and 9.5 Å on the other side. The perfect crystal's cell has 81 sites, and meshes that are about as dense. The perfect crystal's lowest form was also relaxed in r²SCAN in a cell of 432 sites. That changes its lowest energy by -0.51 eV in r²SCAN, -0.42 eV in PBEsol and -0.42 eV in RPBE, and the segregation energies count from there. The perfect crystal's barriers are still the smaller cell's. A learned potential proposed the defect's forms and the hops between them, some of several atoms at once, from 4.5 Å into the MoSi2, where heights are negative, to 1.0 Å beyond the interface. An optimiser of ours then relaxed on r²SCAN's forces the forms that might be lowest, and the forms and saddles of the lowest routes, aiming at 0.03 eV/Å, on 4 k-points and with a Gaussian smearing of 0.25 eV. Those runs had no spin. Each relaxed hop was traced from end to end, in steps that move no atom by more than about 1 Å, so a short one may have no points but its ends and its top. No frequencies were calculated. Each energy is a single point on 22 k-points, with a search for lower electronic states, extrapolated from a smearing of 0.15 eV. There the program solves a few k-points and interpolates to the rest, and the search's trials take a coarser mesh. The other methods are such single points on r²SCAN's deciding structures, on 22 k-points, scaled to their own volume of MoSi2: PBEsol (300 eV, lengths × 0.9978) and RPBE (300 eV, lengths × 1.0101). Lengths, charges and moments are r²SCAN's. A route is a chain of hops that carries the defect on without end, at least partly along the named direction, and its migration barrier is its highest point over that defect's lowest form. Either element could hop into the vacancy, making antisites near it (up to three in the search's starts), so the defect is any such group that lacks one Si atom, and it travels whole. Routes that need a second vacancy are left out. The clean interface has the crystal's composition, and a strongly bound defect may mean that a real one doesn't. Each migration barrier counts from the lowest state in its own cell, so where the interface binds the mover it can have a higher one than the crystal and still carry more.", "known_errors": "In random cases without a gap, a second search, twice as hard and on another potential, changed the easiest direction's value by 0.03 eV on average (2% of the mean value), and by over 0.1 eV in 4 of 32, and the other direction's by 0.02 eV on average (1% of the mean value), and by over 0.1 eV in 3 of 32. In tests, mostly of metals' grain boundaries, a new search in a cell of about twice the area changed the easiest direction's value by 0.15 eV on average (8% of the mean value), and by over 0.1 eV in 7 of 12, and the other direction's by 0.13 eV on average (6% of the mean value), and by over 0.1 eV in 3 of 11. One ordered boundary or interface at 0 K isn't a real one, which is more disordered and has many routes. In MoSi2 and WSi2 a defect's energy can converge slowly with the cell's size. So a weak binding's sign may differ at a lower coverage. ", "lab_check": "This sort missed its lab check, of activation energies along wires' interfaces. Differences between liners or caps were off by 0.39 eV, or 128% of their measured size. Real liners and caps are often amorphous, and ours are crystals.", "clean_interface": {"method": "r²SCAN", "surface_cells_of_wire_and_partner": [3, 7], "angle_between_their_shortest_lattice_vectors_deg": 24.7, "wire_strain_percent": 0, "partner_principal_strains_percent": [1.4, -3.1], "wire_thickness_A": 13.6, "partner_thickness_A": 9.4, "wire_atoms_in_a_full_layer": 18, "wire_atoms_added_at_the_interface": 0, "wires_outer_layers": [{"atoms": 18, "spacing_from_the_partners_first_layer_A": 2.33}], "pairs_across_the_interface": {"Mo-Ta": {"shortest_A": 2.72, "within_3.89_A": {"pairs_per_nm2": 18.8, "mean_A": 3.07}}, "Si-Ta": {"shortest_A": 2.63, "within_3.37_A": {"pairs_per_nm2": 26.4, "mean_A": 2.77}}}, "work_of_separation_J_m2": 4.39, "work_of_parting_one_layer_within_the_wire_J_m2": 3.89, "found_by": "learned potentials' searches over translations and the number of the wire's formula units, with the lowest forms relaxed in r²SCAN. The orientation and termination were chosen, and the interface was kept sharp."}, "in_the_perfect_crystal": [{"defect": "the Si vacancy", "searched": {"PET-MAD": {"starts": 283, "forms": 243, "paths": 24}, "r²SCAN": {"forms": 8, "paths": 1}}, "forms": [{"form": "A", "emptiest_Si_site_before_it_was_emptied": {"neighbours_A": {"Si": [2.58, 2.63, 2.63, 2.63, 2.63, 3.2, 3.2, 3.2, 3.2], "Mo": [2.6, 2.6, 2.6, 2.6, 2.62]}, "next_atom_beyond_those_A": 4.11, "Voronoi_volume_A3": 13.4}, "nearest_atom_to_that_site_now_A": 2.46, "over_the_lowest_form_eV": {"r²SCAN": 0.0}}, {"form": "B", "antisites": ["Mo on Si, 2.6 Å from the empty site"], "element_of_the_empty_site": "Mo", "emptiest_Mo_site_before_it_was_emptied": {"neighbours_A": {"Si": [2.6, 2.6, 2.6, 2.6, 2.6, 2.6, 2.6, 2.6, 2.62, 2.62], "Mo": [3.2, 3.2, 3.2, 3.2]}, "next_atom_beyond_those_A": 4.14, "Voronoi_volume_A3": 13.3}, "nearest_atom_to_that_site_now_A": 2.0, "over_the_lowest_form_eV": {"r²SCAN": 3.05}}, {"form": "C", "antisites": ["Si on Mo, 2.6 Å from the empty site"], "atoms_between_sites": ["Mo"], "element_of_the_empty_site": "Si", "emptiest_Si_site_before_it_was_emptied": {"neighbours_A": {"Si": [2.58, 2.63, 2.63, 2.63, 2.63, 3.2, 3.2, 3.2, 3.2], "Mo": [2.6, 2.6, 2.6, 2.6, 2.62]}, "next_atom_beyond_those_A": 4.11, "Voronoi_volume_A3": 13.4}, "nearest_atom_to_that_site_now_A": 1.92, "host_atoms_well_off_their_sites": 1, "over_the_lowest_form_eV": {"r²SCAN": 3.39}}, {"form": "D", "antisites": ["Si on Mo, 2.6 Å from the empty site"], "atoms_between_sites": ["Mo"], "element_of_the_empty_site": "Si", "emptiest_Si_site_before_it_was_emptied": {"neighbours_A": {"Si": [2.58, 2.63, 2.63, 2.63, 2.63, 3.2, 3.2, 3.2, 3.2], "Mo": [2.6, 2.6, 2.6, 2.6, 2.62]}, "next_atom_beyond_those_A": 4.11, "Voronoi_volume_A3": 13.4}, "nearest_atom_to_that_site_now_A": 1.8, "host_atoms_well_off_their_sites": 1, "over_the_lowest_form_eV": {"r²SCAN": 4.11}}, {"form": "E", "antisites": ["Si on Mo, 2.6 Å from the empty site"], "atoms_between_sites": ["Mo"], "element_of_the_empty_site": "Si", "emptiest_Si_site_before_it_was_emptied": {"neighbours_A": {"Si": [2.58, 2.63, 2.63, 2.63, 2.63, 3.2, 3.2, 3.2, 3.2], "Mo": [2.6, 2.6, 2.6, 2.6, 2.62]}, "next_atom_beyond_those_A": 4.11, "Voronoi_volume_A3": 13.4}, "nearest_atom_to_that_site_now_A": 1.94, "over_the_lowest_form_eV": {"r²SCAN": 4.12}}, {"form": "F", "antisites": ["Si on Mo, 2.6 Å from the empty site"], "atoms_between_sites": ["Mo"], "element_of_the_empty_site": "Si", "emptiest_Si_site_before_it_was_emptied": {"neighbours_A": {"Si": [2.58, 2.63, 2.63, 2.63, 2.63, 3.2, 3.2, 3.2, 3.2], "Mo": [2.6, 2.6, 2.6, 2.6, 2.62]}, "next_atom_beyond_those_A": 4.11, "Voronoi_volume_A3": 13.4}, "nearest_atom_to_that_site_now_A": 2.16, "over_the_lowest_form_eV": {"r²SCAN": 4.24}}, {"form": "G", "antisites": ["Mo on Si, 3.2 Å from the empty site", "Si on Mo, 2.6 Å from the empty site"], "element_of_the_empty_site": "Si", "emptiest_Si_site_before_it_was_emptied": {"neighbours_A": {"Si": [2.58, 2.63, 2.63, 2.63, 2.63, 3.2, 3.2, 3.2, 3.2], "Mo": [2.6, 2.6, 2.6, 2.6, 2.62]}, "next_atom_beyond_those_A": 4.11, "Voronoi_volume_A3": 13.4}, "nearest_atom_to_that_site_now_A": 2.5, "over_the_lowest_form_eV": {"r²SCAN": 4.43}}], "main_hops": [{"hop": 1, "between_forms": ["A", "A"], "atoms_that_move_A": [["Si", 2.36]], "Si_at_the_top": {"neighbours_A": {"Mo": [2.36, 2.36], "Si": [2.53, 2.53, 2.66, 2.66]}, "next_atom_beyond_those_A": 3.14, "Voronoi_volume_A3": 16.4, "Bader_charge_e": 0.08}, "top_over_its_two_ends_eV": {"r²SCAN": [0.58, 0.58]}, "top_over_the_lowest_form_eV": {"r²SCAN": 0.58}}], "lowest_route_in_any_direction": {"hops_in_a_repeat": 2, "repeat_A": 3.2, "highest_hop": 1, "migration_barrier_eV": {"r²SCAN": 0.58, "PBEsol": 0.59, "RPBE": 0.53}}}], "at_the_interface": [{"defect": "the Si vacancy", "searched": {"PET-MAD": {"starts": 789, "forms": 256, "paths": 53}, "r²SCAN": {"forms": 8, "paths": 5, "further_tops_looked_at": 1}}, "forms": [{"form": "A", "emptiest_Si_site_before_it_was_emptied": {"height_A": -1.15, "neighbours_A": {"Si": [2.53, 2.62, 2.63, 2.72], "Mo": [2.58, 2.61, 2.61, 2.65], "Ta": [2.71, 2.76]}, "next_atom_beyond_those_A": 3.18, "Voronoi_volume_A3": 14.0}, "nearest_atom_to_that_site_now_A": 2.37, "over_the_lowest_form_eV": {"r²SCAN": 0.0}}, {"form": "B", "emptiest_Si_site_before_it_was_emptied": {"height_A": -1.09, "neighbours_A": {"Si": [2.53, 2.59, 2.68, 2.72], "Mo": [2.53, 2.64, 2.67, 2.68], "Ta": [2.63, 2.85, 3.08]}, "next_atom_beyond_those_A": 3.17, "Voronoi_volume_A3": 14.0}, "nearest_atom_to_that_site_now_A": 2.36, "over_the_lowest_form_eV": {"r²SCAN": 0.2}}, {"form": "C", "emptiest_Si_site_before_it_was_emptied": {"height_A": -1.17, "neighbours_A": {"Si": [2.47, 2.59, 2.62, 2.74], "Mo": [2.59, 2.61, 2.62, 2.63], "Ta": [2.66, 2.72]}, "next_atom_beyond_those_A": 3.15, "Voronoi_volume_A3": 13.7}, "nearest_atom_to_that_site_now_A": 2.13, "over_the_lowest_form_eV": {"r²SCAN": 0.27}}, {"form": "D", "emptiest_Si_site_before_it_was_emptied": {"height_A": -3.44, "neighbours_A": {"Mo": [2.55, 2.59, 2.6, 2.61, 2.63], "Si": [2.6, 2.61, 2.61, 2.62, 2.62, 3.15, 3.19, 3.19, 3.27]}, "next_atom_beyond_those_A": 4.05, "Voronoi_volume_A3": 13.3}, "nearest_atom_to_that_site_now_A": 2.46, "over_the_lowest_form_eV": {"r²SCAN": 0.47}}, {"form": "E", "emptiest_Si_site_before_it_was_emptied": {"height_A": -3.43, "neighbours_A": {"Mo": [2.54, 2.61, 2.61, 2.61, 2.61], "Si": [2.6, 2.61, 2.62, 2.62, 2.63]}, "next_atom_beyond_those_A": 3.17, "Voronoi_volume_A3": 13.3}, "nearest_atom_to_that_site_now_A": 2.43, "over_the_lowest_form_eV": {"r²SCAN": 0.52}}, {"form": "F", "antisites": ["Mo on Si, 2.6 Å from the empty site"], "element_of_the_empty_site": "Mo", "emptiest_Mo_site_before_it_was_emptied": {"height_A": -1.19, "neighbours_A": {"Si": [2.57, 2.57, 2.58, 2.58, 2.64, 2.64, 2.65, 2.65], "Ta": [2.79, 2.79], "Mo": [3.16, 3.16]}, "next_atom_beyond_those_A": 3.59, "Voronoi_volume_A3": 14.0}, "nearest_atom_to_that_site_now_A": 2.01, "over_the_lowest_form_eV": {"r²SCAN": 1.46}}, {"form": "G", "antisites": ["Si on Mo, 2.6 Å from the empty site"], "atoms_between_sites": ["Mo"], "element_of_the_empty_site": "Si", "emptiest_Si_site_before_it_was_emptied": {"height_A": -1.15, "neighbours_A": {"Si": [2.53, 2.62, 2.63, 2.72], "Mo": [2.58, 2.61, 2.61, 2.65], "Ta": [2.71, 2.76]}, "next_atom_beyond_those_A": 3.18, "Voronoi_volume_A3": 14.0}, "nearest_atom_to_that_site_now_A": 1.92, "over_the_lowest_form_eV": {"r²SCAN": 1.78}}], "main_hops": [{"hop": 1, "between_forms": ["A", "B"], "atoms_that_move_A": [["Si", 2.33]], "Si_at_the_top": {"height_A": -1.05, "neighbours_A": {"Mo": [2.4, 2.45], "Si": [2.58, 2.78], "Ta": [2.6, 2.87]}, "next_atom_beyond_those_A": 3.05, "Voronoi_volume_A3": 17.3, "Bader_charge_e": -0.24}, "top_over_its_two_ends_eV": {"r²SCAN": [0.63, 0.43]}, "top_over_the_lowest_form_eV": {"r²SCAN": 0.63}}, {"hop": 2, "between_forms": ["A", "B"], "atoms_that_move_A": [["Si", 2.54]], "Si_at_the_top": {"height_A": -1.57, "neighbours_A": {"Si": [2.36, 2.38], "Mo": [2.37, 2.38]}, "next_atom_beyond_those_A": 2.75, "Voronoi_volume_A3": 16.5, "Bader_charge_e": -0.24}, "top_over_its_two_ends_eV": {"r²SCAN": [0.76, 0.56]}, "top_over_the_lowest_form_eV": {"r²SCAN": 0.76}}], "lowest_route_along_[-111]": {"hops_in_a_repeat": 2, "repeat_A": {"[-111]": 2.27, "the normal to [-111]": 3.92}, "highest_hop": 2, "migration_barrier_eV": {"r²SCAN": 0.76, "PBEsol": 0.8, "RPBE": 0.74}}, "lowest_route_along_the_normal_to_[-111]": {"hops_in_a_repeat": 2, "repeat_A": {"[-111]": 2.27, "the normal to [-111]": 3.92}, "highest_hop": 2, "migration_barrier_eV": {"r²SCAN": 0.76, "PBEsol": 0.8, "RPBE": 0.74}}}], "result": {"in the perfect crystal": {"migration_barrier_eV": {"r²SCAN": 0.58, "PBEsol": 0.59, "RPBE": 0.53}}, "along [-111]": {"migration_barrier_eV": {"r²SCAN": 0.76, "PBEsol": 0.8, "RPBE": 0.74}}, "along the normal to [-111]": {"migration_barrier_eV": {"r²SCAN": 0.76, "PBEsol": 0.8, "RPBE": 0.74}}, "segregation_energy_eV_negative_if_bound": {"r²SCAN": -0.2, "PBEsol": -0.14, "RPBE": -0.11}, "easiest_top_over_the_lowest_state_in_the_perfect_crystal_eV": {"r²SCAN": 0.56, "PBEsol": 0.65, "RPBE": 0.63}, "easiest_direction_less_the_perfect_crystal_eV": {"r²SCAN": 0.18, "PBEsol": 0.21, "RPBE": 0.21}, "agreement": "The methods agree on the sign. In r²SCAN, PBEsol and RPBE the migration barrier is higher along the interface. They span 0.03 eV, or 14% of the largest.", "with_the_segregation_energy_counted": {"about": "That difference plus the segregation energy is the change in the activation energy of the flux that this defect carries, while it's dilute and in equilibrium with the perfect crystal. A strongly bound one soon fills its sites, and then gains less. Another defect may carry more.", "easiest_direction_less_the_perfect_crystal_eV": {"r²SCAN": -0.02, "PBEsol": 0.07, "RPBE": 0.1}, "agreement": "In PBEsol and RPBE that flux has a higher activation energy along the interface. In r²SCAN the difference is within 0.05 eV of zero. They span 0.12 eV, or 120% of the largest."}, "log10_rates": {"about": "The common logarithm of (kT/h) exp(−E/kT), per second, with that migration barrier as E. The prefactor is assumed, and entropies and correlation are left out, so it may be off by a few powers of ten. It's for a defect that is already there.", "at_100_C": {"easiest direction": {"r²SCAN": 2.6, "PBEsol": 2.1, "RPBE": 2.9, "spread": 0.8}, "perfect crystal": {"r²SCAN": 5.1, "PBEsol": 4.9, "RPBE": 5.7, "spread": 0.8}}, "at_400_C": {"easiest direction": {"r²SCAN": 7.5, "PBEsol": 7.2, "RPBE": 7.6, "spread": 0.4}, "perfect crystal": {"r²SCAN": 8.8, "PBEsol": 8.7, "RPBE": 9.2, "spread": 0.5}}}}, "structures": {"of": "the Si vacancy, at the interface, relaxed in r²SCAN", "cell_A": [[-4.5389, 7.8367, 0.0], [-9.0132, -7.8367, 0.0], [0.0, 0.0, 23.0665]], "interface_at_z_A": 11.53, "symbols": "Mo Mo Mo Ta Ta Ta Ta Ta Ta Ta Mo Mo Mo Ta Ta Ta Ta Ta Ta Ta Si Si Si Si Si Si Si Si Si Si Si Si Mo Mo Mo Mo Mo Mo Mo Mo Mo Mo Mo Mo Mo Mo Mo Ta Ta Ta Ta Ta Ta Ta Ta Ta Ta Ta Ta Ta Ta Ta Ta Ta Ta Ta Ta Ta Mo Mo Mo Mo Mo Mo Mo Mo Mo Mo Mo Mo Mo Mo Mo Ta Ta Ta Ta Ta Ta Ta Ta Ta Ta Ta Ta Ta Ta Ta Ta Ta Ta Ta Ta Ta Si Si Si Si Si Si Si Si Si Si Si Si Si Si Si Si Si Si Si Si Si Si Si Si Si Si Si Si Si Si Si Si Si Si Si Si Si Si Si Si Si Si Si Si Si Si Si Si Si Si Si Si Si Si Si Si Si Si Si", "lowest_form_A": [[1.92, 5.04, 22.15], [4.14, 9.02, 22.21], [-0.3, 1.06, 22.21], [5.0, 8.04, 19.82], [7.56, 7.0, 19.84], [-1.15, 2.05, 19.82], [-0.79, 4.87, 19.8], [1.75, 3.68, 19.73], [2.1, 6.41, 19.73], [4.64, 5.22, 19.8], [4.19, 1.12, 22.15], [6.42, 5.1, 22.21], [1.97, -2.85, 22.21], [7.27, 4.12, 19.82], [9.84, 3.08, 19.84], [1.12, -1.87, 19.82], [1.48, 0.95, 19.8], [4.02, -0.24, 19.73], [4.37, 2.49, 19.73], [6.91, 1.3, 19.8], [4.13, 6.5, 22.04], [4.17, 3.78, 22.1], [6.46, 10.2, 22.12], [6.4, 7.73, 22.12], [1.95, 2.39, 22.1], [-0.28, 3.59, 22.04], [6.4, 2.58, 22.04], [6.44, -0.14, 22.1], [8.73, 6.28, 22.12], [8.67, 3.81, 22.12], [4.22, -1.53, 22.1], [1.99, -0.33, 22.04], [3.06, 3.08, 1.29], [5.29, 7.01, 1.32], [-1.45, 3.06, 1.32], [1.92, 5.03, 3.57], [4.17, 8.95, 3.59], [-0.32, 1.12, 3.59], [3.06, 3.06, 5.84], [5.3, 6.99, 5.85], [-1.46, 3.07, 5.84], [1.9, 5.0, 8.06], [4.16, 8.98, 8.12], [-0.32, 1.09, 8.1], [3.07, 2.98, 10.33], [5.29, 7.1, 10.32], [-1.4, 3.01, 10.31], [0.36, 2.93, 12.66], [0.58, 5.66, 12.78], [3.2, 4.58, 12.55], [3.58, 7.27, 12.73], [6.12, 6.08, 12.67], [6.45, 8.98, 12.67], [-0.01, 0.12, 12.68], [7.88, 9.83, 15.06], [-0.83, 4.79, 15.1], [1.77, 3.68, 15.04], [2.1, 6.47, 15.09], [4.66, 5.33, 15.06], [5.01, 8.13, 15.08], [7.58, 7.02, 15.09], [6.44, 8.97, 17.4], [9.01, 7.86, 17.43], [0.31, 2.83, 17.38], [0.63, 5.62, 17.39], [3.23, 4.5, 17.38], [3.55, 7.28, 17.39], [6.14, 6.16, 17.43], [5.33, -0.84, 1.29], [7.56, 3.1, 1.32], [0.82, -0.86, 1.32], [4.19, 1.12, 3.57], [6.44, 5.04, 3.59], [1.95, -2.8, 3.59], [5.32, -0.84, 5.84], [7.57, 3.07, 5.85], [0.81, -0.85, 5.84], [4.19, 1.1, 8.12], [6.43, 5.03, 8.12], [1.95, -2.82, 8.12], [5.31, -0.84, 10.35], [7.51, 3.13, 10.32], [0.84, -0.92, 10.3], [2.6, -1.0, 12.68], [2.92, 1.74, 12.75], [5.56, 0.55, 12.74], [5.75, 3.28, 12.66], [8.43, 2.21, 12.69], [8.7, 5.06, 12.66], [2.25, -3.8, 12.68], [10.14, 5.92, 15.07], [1.45, 0.89, 15.1], [4.03, -0.25, 15.08], [4.37, 2.56, 15.06], [6.95, 1.41, 15.09], [7.26, 4.22, 15.06], [9.84, 3.11, 15.09], [8.7, 5.06, 17.4], [11.27, 3.95, 17.43], [2.58, -1.08, 17.39], [2.9, 1.7, 17.38], [5.51, 0.58, 17.4], [5.81, 3.36, 17.37], [8.4, 2.25, 17.43], [3.04, 8.32, 1.32], [3.04, 5.71, 1.3], [7.56, 8.31, 1.34], [5.3, 9.61, 1.34], [0.8, 4.37, 1.3], [0.81, 1.75, 1.32], [4.18, 6.35, 3.59], [4.17, 3.72, 3.58], [6.44, 10.27, 3.59], [6.42, 7.64, 3.59], [1.94, 2.43, 3.58], [-0.34, 3.72, 3.59], [3.04, 8.3, 5.87], [3.04, 5.68, 5.85], [7.57, 8.3, 5.85], [5.28, 9.6, 5.85], [0.81, 4.38, 5.87], [0.79, 1.76, 5.85], [4.14, 6.34, 8.17], [4.15, 3.75, 8.16], [6.43, 10.26, 8.11], [6.42, 7.64, 8.11], [1.93, 2.4, 8.12], [-0.31, 3.71, 8.12], [3.0, 8.38, 10.43], [7.59, 8.22, 10.37], [5.27, 9.68, 10.37], [0.98, 4.42, 10.42], [0.87, 1.62, 10.42], [5.31, 4.4, 1.32], [5.31, 1.79, 1.3], [9.83, 4.39, 1.34], [7.57, 5.69, 1.34], [3.08, 0.45, 1.3], [3.08, -2.16, 1.32], [6.45, 2.43, 3.59], [6.44, -0.2, 3.58], [8.71, 6.35, 3.59], [8.69, 3.72, 3.59], [4.21, -1.49, 3.58], [1.93, -0.2, 3.58], [5.31, 4.38, 5.86], [5.3, 1.75, 5.85], [9.84, 4.38, 5.86], [7.55, 5.68, 5.86], [3.08, 0.46, 5.85], [3.07, -2.16, 5.86], [6.43, 2.43, 8.11], [6.46, -0.22, 8.16], [8.69, 6.34, 8.1], [8.7, 3.72, 8.11], [4.22, -1.53, 8.14], [1.94, -0.22, 8.11], [5.11, 4.58, 10.42], [5.31, 1.8, 10.35], [9.86, 4.3, 10.38], [7.51, 5.74, 10.38], [3.1, 0.39, 10.38], [3.17, -2.31, 10.46]], "top_of_the_easiest_route_A": [[1.92, 5.04, 22.15], [4.14, 9.02, 22.21], [-0.3, 1.06, 22.21], [5.0, 8.04, 19.82], [7.56, 7.0, 19.84], [-1.15, 2.05, 19.82], [-0.79, 4.87, 19.8], [1.75, 3.68, 19.73], [2.1, 6.41, 19.73], [4.64, 5.22, 19.8], [4.19, 1.12, 22.15], [6.42, 5.1, 22.21], [1.97, -2.85, 22.21], [7.27, 4.12, 19.82], [9.84, 3.08, 19.84], [1.12, -1.87, 19.82], [1.48, 0.95, 19.8], [4.02, -0.24, 19.73], [4.37, 2.49, 19.73], [6.91, 1.3, 19.8], [4.13, 6.5, 22.04], [4.17, 3.78, 22.1], [6.46, 10.2, 22.12], [6.4, 7.73, 22.12], [1.95, 2.39, 22.1], [-0.28, 3.59, 22.04], [6.4, 2.58, 22.04], [6.44, -0.14, 22.1], [8.73, 6.28, 22.12], [8.67, 3.81, 22.12], [4.22, -1.53, 22.1], [1.99, -0.33, 22.04], [3.05, 3.07, 1.29], [5.29, 7.01, 1.32], [-1.45, 3.06, 1.33], [1.92, 5.02, 3.58], [4.16, 8.94, 3.59], [-0.33, 1.1, 3.59], [3.05, 3.05, 5.84], [5.3, 6.96, 5.84], [-1.47, 3.05, 5.85], [1.91, 5.01, 8.1], [4.15, 8.92, 8.09], [-0.32, 1.07, 8.1], [3.06, 2.97, 10.34], [5.38, 7.0, 10.28], [-1.43, 2.96, 10.32], [0.38, 2.93, 12.67], [0.6, 5.67, 12.78], [3.23, 4.64, 12.56], [3.6, 7.42, 12.63], [6.13, 6.11, 12.68], [6.46, 9.0, 12.66], [0.02, 0.15, 12.68], [7.9, 9.84, 15.06], [-0.81, 4.81, 15.11], [1.79, 3.71, 15.03], [2.12, 6.51, 15.05], [4.66, 5.36, 15.05], [5.02, 8.16, 15.05], [7.58, 7.05, 15.09], [6.44, 8.98, 17.4], [9.01, 7.88, 17.43], [0.32, 2.85, 17.38], [0.64, 5.63, 17.38], [3.24, 4.51, 17.37], [3.55, 7.29, 17.38], [6.13, 6.17, 17.42], [5.32, -0.84, 1.29], [7.56, 3.09, 1.33], [0.82, -0.86, 1.33], [4.19, 1.1, 3.58], [6.43, 5.02, 3.59], [1.94, -2.82, 3.59], [5.31, -0.86, 5.84], [7.56, 3.05, 5.85], [0.8, -0.87, 5.84], [4.17, 1.08, 8.11], [6.43, 5.0, 8.12], [1.94, -2.86, 8.12], [5.23, -0.88, 10.35], [7.49, 3.12, 10.37], [0.84, -0.95, 10.3], [2.62, -0.99, 12.68], [2.96, 1.76, 12.76], [5.55, 0.57, 12.74], [5.77, 3.29, 12.66], [8.48, 2.34, 12.78], [8.74, 5.13, 12.69], [2.29, -3.78, 12.7], [10.16, 5.94, 15.08], [1.47, 0.91, 15.1], [4.04, -0.23, 15.09], [4.38, 2.58, 15.08], [6.96, 1.45, 15.1], [7.26, 4.25, 15.07], [9.86, 3.14, 15.11], [8.7, 5.07, 17.41], [11.28, 3.96, 17.43], [2.59, -1.07, 17.39], [2.9, 1.72, 17.38], [5.52, 0.59, 17.4], [5.81, 3.38, 17.38], [8.41, 2.26, 17.43], [3.04, 8.32, 1.32], [3.04, 5.7, 1.3], [7.56, 8.3, 1.33], [5.3, 9.6, 1.34], [0.8, 4.36, 1.3], [0.8, 1.75, 1.32], [4.18, 6.33, 3.58], [4.16, 3.71, 3.58], [6.43, 10.25, 3.59], [6.42, 7.63, 3.58], [1.94, 2.42, 3.58], [-0.34, 3.71, 3.59], [3.04, 8.28, 5.84], [3.02, 5.66, 5.84], [7.56, 8.29, 5.85], [5.27, 9.57, 5.88], [0.8, 4.37, 5.88], [0.79, 1.74, 5.85], [4.22, 6.25, 8.05], [4.15, 3.7, 8.16], [6.41, 10.22, 8.14], [6.44, 7.62, 8.09], [1.91, 2.39, 8.12], [-0.33, 3.68, 8.14], [3.03, 7.02, 9.96], [7.6, 8.18, 10.37], [5.13, 9.55, 10.42], [0.94, 4.38, 10.43], [0.86, 1.6, 10.43], [5.3, 4.4, 1.32], [5.31, 1.78, 1.3], [9.83, 4.38, 1.34], [7.57, 5.68, 1.34], [3.07, 0.44, 1.3], [3.07, -2.17, 1.32], [6.45, 2.42, 3.58], [6.43, -0.21, 3.58], [8.7, 6.33, 3.58], [8.68, 3.71, 3.6], [4.2, -1.5, 3.58], [1.92, -0.21, 3.58], [5.32, 4.35, 5.86], [5.3, 1.75, 5.85], [9.83, 4.36, 5.86], [7.55, 5.65, 5.85], [3.06, 0.45, 5.84], [3.05, -2.18, 5.86], [6.45, 2.4, 8.16], [6.36, -0.15, 8.05], [8.69, 6.31, 8.11], [8.69, 3.66, 8.14], [4.18, -1.56, 8.13], [1.93, -0.24, 8.11], [5.14, 4.51, 10.41], [5.32, 1.74, 10.37], [9.85, 4.22, 10.42], [7.55, 5.67, 10.38], [3.05, 0.42, 10.39], [3.14, -2.35, 10.46]]}, "run_times": ["search for forms and paths on the learned potential PET-MAD (163 atoms): 4,488 s on 16 vCPUs (AMD EPYC).", "r²SCAN relaxations of forms, paths and saddles in the DFT code, 18 runs (80 to 163 atoms): 98 to 4,386 s each on 8 vCPUs (AMD EPYC, Intel Xeon).", "search for forms and paths on the learned potential PET-MAD, 7 runs (80 to 163 atoms): 2 to 1,062 s each on 8 vCPUs (AMD EPYC, Intel Xeon).", "r²SCAN single point, with a search for lower electronic states, in the DFT code, 10 runs (163 to 164 atoms): 50 to 63 s each on one H200.", "PBEsol stresses of the perfect crystal, for its lattice, in the DFT code (3 atoms): 20 s on 16 vCPUs (AMD EPYC).", "PBEsol single point, with a search for lower electronic states, in the DFT code, 3 runs (163 to 164 atoms): 23 to 37 s each on one H200.", "RPBE stresses of the perfect crystal, for its lattice, in the DFT code (3 atoms): 19 s on 16 vCPUs (AMD EPYC).", "RPBE single point, with a search for lower electronic states, in the DFT code, 2 runs (163 atoms): 22 s each on one H200.", "RPBE single point, with a search for lower electronic states, in the DFT code, 3 runs (164 to 432 atoms): 19 to 32 s each on one H100.", "r²SCAN single point, with a search for lower electronic states, in the DFT code, 10 runs (80 to 81 atoms): 217 to 344 s each on 8 vCPUs (AMD EPYC, Intel Xeon).", "PBEsol single point, with a search for lower electronic states, in the DFT code, 4 runs (80 to 81 atoms): 68 to 102 s each on 8 vCPUs (AMD EPYC).", "RPBE single point, with a search for lower electronic states, in the DFT code, 4 runs (80 to 81 atoms): 79 to 99 s each on 8 vCPUs (AMD EPYC).", "r²SCAN relaxation (80 atoms): 115 s on 8 vCPUs (Intel Xeon).", "rev-vdW-DF2 stresses of the perfect crystal, for its lattice, in the DFT code (3 atoms): 36 s on 16 vCPUs (Intel Xeon).", "rev-vdW-DF2 single point, with a search for lower electronic states, in the DFT code, 2 runs (80 to 81 atoms): 86 to 112 s each on 8 vCPUs (AMD EPYC).", "r²SCAN relaxation (431 atoms): 16 s on one H100.", "r²SCAN single point, with a search for lower electronic states, in the DFT code, 2 runs (431 to 432 atoms): 56 to 69 s each on one H100.", "PBEsol single point, with a search for lower electronic states, in the DFT code, 2 runs (431 to 432 atoms): 24 to 35 s each on one H100.", "rev-vdW-DF2 single point, with a search for lower electronic states, in the DFT code, 2 runs (431 to 432 atoms): 22 to 34 s each on one H100."]}